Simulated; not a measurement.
{"property": "ideal strength in uniaxial strain", "host": "ZrN", "host_structure": "rock-salt", "load": "uniaxial strain normal to (1 0 0)", "series": ["Ideal strengths of rock-salt ZrN", "The ideal strength of rock-salt crystals in uniaxial strain normal to (1 0 0)"], "definition": "The crystal is stretched along z, the normal to (1 0 0), with that plane's lattice held, as in a film on a rigid substrate. Its atoms relax, and its planes may slide. The x axis is along [0 1 0]. The ideal strength is the first peak of the true stress against the engineering strain, along a path that keeps the cell's periodicity and the symmetry that the load leaves. It is an upper bound for a crystal with no defects, and real ones usually fail far below it.", "method": "r²SCAN, PBEsol and RPBE each relaxed the crystal and followed its own path, in VASP 6.6.1 (a patched build), in a cell of 2 atoms with 5,832 k-points and Methfessel–Paxton smearing of 0.2 eV. All values are from plane waves to 600 eV and the PAW datasets Zr_sv_GW and N_GW_new. Stresses were corrected for the basis's Pulay stress. An optimiser of ours relaxed whatever the load's symmetry leaves free, until what was left should change the stress by about 1% or 0.02 GPa, though a point, even the peak, can be some 6% high where the crystal is about to give way. A fall of under 2% or 0.12 GPa isn't counted as a peak. The peak is the highest calculated point, so its strain can be off by half a step, and its stress can be about 2% low. The runs had no spin, and at the highest stress a start from parallel moments found no lower state. r²SCAN's path was tested near its highest stress, and further back if it was unstable there. The test took the phonons by finite displacements (Phonopy), at the 16 wavevectors of a supercell of 32 atoms with 216 k-points, and long waves in every direction from the elastic constants under that stress. It misses instabilities at other wavevectors, and any that has healed by that strain. Wavevectors are in the conventional cell's reciprocal vectors. There is no spin–orbit coupling, zero-point motion or temperature.", "known_errors": "Values of this sort haven't been checked against measurements. In a sample of cases, a finer k-mesh with less smearing moved most peaks by under 1%, but several metals' by up to 7%. Where a curve pauses, the mesh can also decide whether that pause counts as the first peak, and so change the value severalfold. Single points in a second code, our DFT code, on the same structures gave most peak stresses within 2%, and all over 1 GPa within 6%. A metal's first slope is less certain than its peak. ", "peak_stress_GPa": {"r2SCAN": 32.7, "PBEsol": 34.1, "RPBE": 28.2}, "agreement": "The methods span 5.9 GPa, or 19% of their mean size.", "strain_at_the_peak_percent": {"r2SCAN": 15.0, "PBEsol": 13.4, "RPBE": 13.1}, "how_the_path_ends": {"r2SCAN, PBEsol and RPBE": "The stress passes through a smooth peak."}, "earlier_instability": "In r²SCAN the path becomes unstable at about 10.7% strain and 31.2 GPa, which is 95% of its highest stress, by a soft phonon at q = (1, 0, 0). Beyond that the crystal would leave this path. It may fail there, or turn into a less symmetric form that carries more, which wasn't followed.", "peak_stress_over_modulus_under_this_load_r2SCAN": 0.06, "unstrained_crystal": {"space_group": "Fm-3m (225)", "conventional_cell_to_which_the_indices_refer": {"r2SCAN": {"a_ang": 4.586}, "PBEsol": {"a_ang": 4.553}, "RPBE": {"a_ang": 4.619}}, "modulus_under_this_load_from_the_elastic_constants_r2SCAN_GPa": 541, "the_same_from_a_parabola_through_the_path's_first_three_points_r2SCAN_GPa": 536, "structure_r2SCAN": {"cell_ang": [[2.293, 2.293, 0.0], [0.0, 2.293, 2.293], [2.293, 0.0, 2.293]], "atoms_ang": ["Zr 0.000 0.000 0.000", "N 2.293 2.293 2.293"]}}, "path_r2SCAN": {"columns": ["strain_percent", "stress_GPa", "energy_meV_per_atom", "volume_change_percent", "the_Zr–N_bond_that_stretches_most_ang"], "rows": ["0.0 | 0.0 | 0.0 | 0.0 | 2.293", "1.2 | 6.05 | 2.8 | 1.2 | 2.321", "3.0 | 13.7 | 16.3 | 3.0 | 2.362", "6.0 | 23.2 | 58.6 | 6.0 | 2.431", "9.0 | 29.3 | 118.3 | 9.0 | 2.499", "12.0 | 32.6 | 188.9 | 12.0 | 2.568", "15.0 | 32.7 | 263.1 | 15.0 | 2.637", "18.0 | 31.5 | 335.7 | 18.0 | 2.706"]}, "tests_of_stability_r2SCAN": {"columns": ["strain_percent", "lowest_phonon", "stiffness_of_the_softest_long_wave_GPa"], "rows": ["6.0 | 2.58 THz at q = (0.5, 0, -0.5) | 105.5", "9.0 | 1.50 THz at q = (0.5, 0, -0.5) | 90.1", "12.0 | 2.67i THz at q = (1, 0, 0) | 23.7"]}, "path_PBEsol_strain_percent_and_stress_GPa": "0.0 0.01; 1.2 6.38; 3.0 14.4; 6.0 24.5; 9.0 30.9; 12.0 33.9; 13.4 34.1; 15.0 33.8; 18.0 32.5", "path_RPBE_strain_percent_and_stress_GPa": "0.0 0.0; 1.2 5.43; 3.0 12.3; 6.0 20.7; 9.0 26.0; 12.0 28.1; 13.1 28.2; 15.0 27.8; 18.0 26.6", "at_the_highest_stress_r2SCAN": {"space_group": "I4/mmm (139)", "stresses_xx_yy_zz_yz_xz_xy_GPa_tension_positive": [13.4, 13.4, 32.7, 0.0, 0.0, 0.0], "bonds_in_the_cell_with_their_lengths_unstrained_and_here_ang": ["2 Zr–N: 2.29 to 2.64", "4 Zr–N: 2.29 to 2.29"], "structure": {"cell_ang": [[2.293, 2.293, 0.0], [0.0, 2.293, 2.637], [2.293, 0.0, 2.637]], "atoms_ang": ["Zr 0.000 0.000 0.000", "N 2.293 2.293 2.637"]}}, "run_times": ["r²SCAN relaxation of the crystal, in VASP (2 atoms): 193 s on 16 vCPUs (AMD EPYC).", "r²SCAN relaxations along the path, in VASP (2 atoms): 219 s on 16 vCPUs (AMD EPYC).", "r²SCAN single point at the peak, and a trial of moments, in VASP (2 atoms): 82 s on 16 vCPUs (Intel Xeon).", "r²SCAN phonons and stiffness of the unstrained crystal, in VASP (32 atoms): 1,596 s on 32 vCPUs (AMD EPYC).", "r²SCAN phonons and stiffness of the strained crystal, in VASP, 3 runs (32 atoms): 1,636 to 2,254 s each on 32 vCPUs (AMD EPYC, Intel Xeon).", "PBEsol relaxation of the crystal, in VASP (2 atoms): 30 s on 16 vCPUs (AMD EPYC).", "PBEsol relaxations along the path, in VASP (2 atoms): 181 s on 16 vCPUs (AMD EPYC).", "RPBE relaxation of the crystal, in VASP (2 atoms): 33 s on 16 vCPUs (AMD EPYC).", "RPBE relaxations along the path, in VASP (2 atoms): 136 s on 16 vCPUs (AMD EPYC)."]}